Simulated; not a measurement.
{"material": "C2/m Y₂Si₂O₇(110) on Amm2 BaTiO₃(100)", "family": "junctions of semiconductors and insulators", "design": {"substrate": "BaTiO3 Amm2", "film": "Y2Si2O7", "fit": 1}, "method": "One abrupt interface between two stoichiometric slabs in vacuum, at 0 K, with the film strained to the substrate. Indices are on the axes of each space group's standard setting. Each crystal was relaxed beforehand in r²SCAN+rVV10 in VASP. The learned potential PET-MAD ranked its faces and endings, and with D3 chose the arrangement, and but for magnetic metals and some other magnets set the film's thinning and inner displacements and each slab's far face, which DFT holds as they are. r²SCAN+rVV10 in our DFT code (PAW, 480 eV, dipole correction) relaxed up to 6 Å on each side of the interface, and the same atoms of each slab alone, for up to three pairs of endings. The values are those of the pair with the highest work of separation less the cost of its two cuts, which is the potential's less what the bare slabs gain in DFT. Band edges are those of the unstrained bulk crystals in HSE06, plus any spin–orbit shift from r²SCAN in VASP, lined up by the atoms' potentials in each slab's middle, and followed to the interface along any field there.", "check_against_measurements": {"summary": "The valence offsets were compared with published measurements on 103 pairs, whatever face was measured, and the conduction offsets on 40, many of them derived from measured gaps. They were 0.91 and 0.93 eV off (root mean square). Half of the valence offsets were within 0.38 eV, but 19 missed by over 1 eV, and the worst by 3.9 eV. Sorted afterwards, those with a face that is said to be made neutral by a partly filled plane, or with a warning of a field, did no better than predicting no change, and those with a gap of over 6 eV were about 1.2 eV off. The work and the dipole are unchecked. About a fifth of the library was added after this comparison: most of its magnets, ordered alloys and semimetals, every crystal of over 24 atoms, and those with Pr, Nd or a noble gas.", "properties": {"valence offset": {"bar": "missed, with a mean error in a change of 0.92 eV, against a bar of 0.35 and 1.76 for predicting no change", "least_change_taken_as_resolved": "0.95 eV"}, "conduction offset": {"bar": "missed, with a mean error in a change of 0.70 eV, against a bar of 0.35 and 1.42 for predicting no change", "least_change_taken_as_resolved": "0.95 eV"}}}, "warnings": ["Nothing tests how far the two crystals would react in time, or whether this interface could be grown. Other faces, endings or oxygen contents can give very different values."], "caution": "Some of these results are doubtful; see the notes after them.", "substrate": {"formula": "BaTiO3", "space_group": "Amm2", "lattice_lengths_A": [3.972, 5.668, 5.683], "face": "(100)", "cells_in_the_ending": 1, "outer_planes_before_relaxing": "TiO₂, BaO at 2.0 Å", "on_the_relaxed_bare_face": "each element's outermost atom lies at a depth of 0.0 Å for O, 0.1 Å for Ti and 1.9 Å for Ba", "hse06_gap_eV": 3.52, "r2scan_rvv10_gap_without_spin_orbit_coupling_eV": 2.44, "spin_orbit_coupling_included": true, "bare_ionisation_energy_eV": 7.52, "bare_electron_affinity_eV": 4.0}, "film": {"formula": "Y2Si2O7", "space_group": "C2/m", "lattice_lengths_A": [6.876, 8.965, 4.718], "face": "(110)", "cells_in_the_ending": 1, "outer_planes_before_relaxing": "O₂, Y at 0.4 Å, Si at 0.9 Å, O at 1.6 Å", "on_the_relaxed_bare_face": "each element's outermost atom lies at a depth of 0.0 Å for O, 0.6 Å for Y and 1.0 Å for Si", "note": "The lattice lengths are the unstrained crystal's, and the bare levels the strained film's.", "hse06_gap_eV": 6.62, "r2scan_rvv10_gap_without_spin_orbit_coupling_eV": 5.37, "spin_orbit_coupling_included": true, "bare_ionisation_energy_eV": 7.93, "bare_electron_affinity_eV": 1.32}, "fit": "3 cells of Y₂Si₂O₇(110) on 5 of BaTiO₃(100), with [1-10] along [001], in 80.5 Å² and 257 atoms; the film is strained by +4.7% and −3.0% in the plane and −1.4% along its normal", "values": {"valence_offset_eV": -0.75, "conduction_offset_eV": 2.35, "work_of_separation_J_per_m2": 1.47, "shortest_distance_across_A": 2.0, "interface_dipole_eV": -0.34, "alignment": "straddling (type I), with the lower conduction edge in BaTiO₃ and the higher valence edge in BaTiO₃"}, "standard_errors": {}, "definitions": {"valence_offset_eV": "The film's valence edge less the substrate's.", "conduction_offset_eV": "The film's conduction edge less the substrate's.", "work_of_separation_J_per_m2": "The energy to part the interface into two relaxed slabs, with the film still strained.", "shortest_distance_across_A": "The shortest distance between an atom of the substrate and one of the film.", "interface_dipole_eV": "How far joining raises the film's levels against the substrate's, from where a common vacuum level puts them."}, "search": ["the learned potential PET-MAD, with D3's dispersion, relaxed 32 placings of 2 pairs of endings, and has a work of separation of 1.52 J/m² for this one", "BaTiO₃ ends, before relaxing and in one cell of its face, in TiO₂, BaO at 2.0 Å", "Y₂Si₂O₇ ends, before relaxing and in one cell of its face, in O₂, Y at 0.4 Å, Si at 0.9 Å, O at 1.6 Å"], "other_endings": ["in the same DFT with BaTiO₃ ending in BaO, TiO₂ at 2.0 Å, which ranks 0.63 J/m² behind: valence offset −1.26 eV, conduction offset +1.84 eV, dipole +2.76 eV and work of separation 0.84 J/m², with a bare ionisation energy of 3.91 eV for BaTiO₃ and Y–O nearest across (its joined cell's furthest atom, of O, moved 1.04 Å; less sure, for the start of a reaction or of mixing)"], "bonding": "shortest distance across 2.00 Å (O–Ti, the film's atom first); contacts within 1.17 times their covalent radii and 0.7 Å of both atoms' shortest: O–Ti 6.2 per nm² at 2.00–2.24 Å, Y–O 5.0 per nm² at 2.23–2.65 Å", "structure": {"cell_A": [[4.024, 4.013, 0.0], [-12.019, 8.027, 0.0], [0.0, 0.0, 53.76]], "symbols": "Ba O Ti O O Ba O Ti O O Ba O Ti O O Ba O Ti O O Ba O Ti O O Ba O Ti O O Ba O Ti O O Ba O Ti O O Ba O Ti O O Ba O Ti O O Ba O Ti O O Ba O Ti O O Ba O Ti O O Ba O Ti O O Ba O Ti O O Ba O Ti O O Ba O Ti O O Ba O Ti O O Ba O Ti O O Ba O Ti O O Ba O Ti O O Ba O Ti O O Ba O Ti O O Ba O Ti O O Ba O Ti O O O O Y Si O O O Si Y O O O O Y Si O O O Si Y O O O O Y Si O O O Si Y O O O O Y Si O O O Si Y O O O O Y Si O O O Si Y O O O O Y Si O O O Si Y O O O O Y Si O O O Si Y O O O O Y Si O O O Si Y O O O O Y Si O O O Si Y O O O O Y Si O O O Si Y O O O O Y Si O O O Si Y O O O O Y Si O O O Si Y O O", "substrate_atoms": 125, "positions_from_the_learned_potential_A": [[-8.0, 8.02, 7.01], [-5.94, 10.09, 6.96], [-6.02, 10.0, 8.85], [-5.96, 8.1, 8.87], [-7.93, 10.07, 8.87], [-8.0, 8.03, 10.9], [-5.94, 10.09, 10.9], [-6.04, 9.99, 12.87], [-5.95, 8.11, 12.87], [-7.92, 10.08, 12.87], [-8.0, 8.03, 14.85], [-5.94, 10.09, 14.85], [-6.04, 9.99, 16.84], [-5.95, 8.11, 16.84], [-7.92, 10.08, 16.84], [-8.0, 8.03, 18.82], [-5.94, 10.09, 18.82], [-6.02, 10.0, 20.79], [-5.97, 8.15, 20.85], [-7.87, 10.14, 20.83], [-7.95, 8.06, 22.92], [-5.86, 10.2, 22.88], [-5.92, 10.02, 24.8], [-5.96, 8.31, 24.85], [-7.86, 10.4, 24.73], [-4.0, 4.01, 7.01], [-1.94, 6.08, 6.96], [-2.02, 5.99, 8.85], [-1.96, 4.08, 8.87], [-3.93, 6.06, 8.87], [-4.0, 4.02, 10.9], [-1.94, 6.08, 10.9], [-2.03, 5.98, 12.87], [-1.95, 4.09, 12.87], [-3.92, 6.07, 12.87], [-4.0, 4.02, 14.85], [-1.94, 6.08, 14.85], [-2.03, 5.98, 16.84], [-1.95, 4.09, 16.84], [-3.92, 6.07, 16.84], [-4.0, 4.02, 18.82], [-1.94, 6.08, 18.82], [-2.08, 5.92, 20.8], [-1.97, 4.08, 20.72], [-3.96, 6.05, 20.8], [-3.98, 3.94, 22.78], [-2.05, 5.86, 22.75], [-1.88, 5.93, 24.73], [-2.14, 3.98, 24.98], [-4.24, 5.85, 24.83], [-3.99, 8.02, 7.01], [-5.95, 6.08, 6.96], [-6.03, 5.99, 8.85], [-5.97, 4.08, 8.87], [-7.95, 6.06, 8.87], [-3.99, 8.03, 10.9], [-5.95, 6.08, 10.9], [-6.05, 5.98, 12.87], [-5.96, 4.09, 12.87], [-7.93, 6.07, 12.87], [-3.99, 8.03, 14.85], [-5.95, 6.08, 14.85], [-6.05, 5.98, 16.84], [-5.96, 4.09, 16.84], [-7.93, 6.07, 16.84], [-3.99, 8.03, 18.82], [-5.95, 6.08, 18.82], [-6.09, 5.92, 20.81], [-6.0, 4.08, 20.83], [-7.94, 6.07, 20.79], [-4.1, 7.92, 22.84], [-6.08, 6.02, 22.83], [-5.98, 5.6, 24.71], [-2.09, 7.84, 24.43], [-7.94, 6.2, 25.0], [-12.01, 8.02, 7.01], [2.07, 2.06, 6.96], [-10.04, 10.0, 8.85], [-9.97, 8.1, 8.87], [0.07, 2.05, 8.87], [-12.01, 8.03, 10.9], [2.07, 2.06, 10.9], [1.97, 1.97, 12.87], [-9.96, 8.11, 12.87], [0.09, 2.06, 12.87], [0.01, 0.01, 14.85], [2.07, 2.06, 14.85], [1.97, 1.97, 16.84], [-9.96, 8.11, 16.84], [0.09, 2.06, 16.84], [0.01, 0.01, 18.82], [2.07, 2.06, 18.82], [-10.01, 10.02, 20.79], [-9.9, 8.15, 20.81], [0.15, 2.09, 20.8], [-11.85, 8.18, 22.79], [-9.89, 10.14, 22.79], [-9.67, 10.36, 24.7], [-9.91, 8.57, 25.03], [-0.06, 2.04, 24.95], [0.02, 4.01, 7.01], [-1.95, 2.06, 6.96], [-2.03, 1.97, 8.85], [2.06, 4.08, 8.87], [0.08, 6.06, 8.87], [0.02, 4.02, 10.9], [-1.95, 2.06, 10.9], [-2.04, 1.97, 12.87], [2.07, 4.09, 12.87], [0.1, 6.07, 12.87], [0.02, 4.02, 14.85], [-1.95, 2.06, 14.85], [-2.04, 1.97, 16.84], [2.07, 4.09, 16.84], [0.1, 6.07, 16.84], [0.02, 4.02, 18.82], [-1.95, 2.06, 18.82], [-2.05, 1.97, 20.79], [2.11, 4.13, 20.82], [0.1, 6.04, 20.81], [0.05, 4.03, 22.78], [-1.91, 2.19, 22.76], [-1.83, 1.98, 24.74], [2.02, 4.19, 24.45], [-0.14, 6.01, 24.67], [-7.27, 8.97, 46.55], [0.62, 0.9, 46.8], [-6.76, 11.0, 46.19], [-7.44, 7.55, 45.83], [-8.93, 7.42, 45.08], [-6.27, 7.42, 44.64], [-7.76, 11.15, 44.27], [-9.18, 10.73, 43.57], [-9.74, 7.52, 43.01], [-5.85, 9.31, 42.8], [-8.95, 9.52, 42.5], [-8.04, 7.19, 41.44], [-7.23, 11.37, 41.38], [-7.28, 9.2, 41.01], [-7.86, 5.89, 40.49], [-5.27, 9.56, 39.79], [-10.69, 8.86, 39.37], [-8.09, 9.51, 38.95], [-9.53, 9.16, 38.25], [-6.08, 9.86, 37.73], [-6.13, 7.69, 37.36], [-9.35, 7.86, 37.29], [-4.38, 9.58, 36.13], [-7.59, 9.75, 36.07], [-7.64, 7.58, 35.7], [-8.2, 10.95, 35.18], [2.38, 2.58, 34.48], [-7.03, 11.25, 34.06], [-8.45, 7.88, 33.64], [-9.89, 7.54, 32.94], [-6.44, 8.23, 32.42], [-10.5, 8.74, 32.05], [-5.68, 10.24, 31.98], [-8.84, 10.6, 31.03], [-7.89, 8.15, 30.62], [-7.96, 5.87, 30.48], [-8.61, 9.42, 29.93], [-9.95, 8.98, 29.1], [-7.48, 10.35, 29.09], [-5.02, 9.49, 28.63], [-6.49, 9.68, 27.98], [-10.89, 8.89, 27.01], [-6.06, 10.74, 26.8], [-7.34, 8.48, 27.42], [-3.27, 6.3, 46.55], [-7.39, 6.25, 46.8], [-2.75, 8.32, 46.19], [-3.43, 4.87, 45.83], [-4.92, 4.75, 45.08], [-2.26, 4.75, 44.64], [-3.75, 8.48, 44.27], [-5.18, 8.05, 43.57], [-5.73, 4.85, 43.01], [-1.84, 6.63, 42.8], [-4.95, 6.84, 42.5], [-4.03, 4.52, 41.44], [-3.23, 8.7, 41.38], [-3.27, 6.53, 41.01], [-3.85, 3.21, 40.49], [-1.26, 6.88, 39.79], [-6.69, 6.19, 39.37], [-4.08, 6.83, 38.95], [-5.52, 6.49, 38.25], [-2.07, 7.18, 37.73], [-2.12, 5.02, 37.36], [-5.34, 5.18, 37.29], [-0.37, 6.91, 36.13], [-3.59, 7.07, 36.07], [-3.64, 4.9, 35.7], [-4.19, 8.27, 35.18], [-5.63, 7.93, 34.48], [-3.02, 8.57, 34.06], [-4.44, 5.2, 33.64], [-5.88, 4.86, 32.94], [-2.43, 5.56, 32.42], [-6.49, 6.07, 32.05], [-1.68, 7.57, 31.98], [-4.72, 7.88, 30.96], [-3.89, 5.44, 30.63], [-3.97, 3.25, 30.38], [-4.6, 6.69, 29.84], [-6.04, 6.31, 29.19], [-3.41, 7.22, 28.76], [-4.75, 3.46, 28.3], [-2.23, 7.42, 27.64], [-7.67, 6.46, 27.2], [-6.36, 4.78, 26.78], [-2.25, 6.06, 26.71], [0.74, 3.62, 46.55], [-3.38, 3.58, 46.8], [1.26, 5.65, 46.19], [0.57, 2.2, 45.83], [-0.91, 2.07, 45.08], [1.74, 2.07, 44.64], [0.26, 5.8, 44.27], [-1.17, 5.38, 43.57], [-1.73, 2.17, 43.01], [2.16, 3.96, 42.8], [-0.94, 4.17, 42.5], [-0.03, 1.84, 41.44], [0.78, 6.02, 41.38], [0.73, 3.85, 41.01], [0.16, 0.54, 40.49], [2.75, 4.21, 39.79], [-2.68, 3.51, 39.37], [-0.08, 4.15, 38.95], [-1.51, 3.81, 38.25], [1.94, 4.51, 37.73], [1.88, 2.34, 37.36], [-1.33, 2.5, 37.29], [3.64, 4.23, 36.13], [0.42, 4.39, 36.07], [0.37, 2.23, 35.7], [-0.19, 5.6, 35.18], [-1.62, 5.26, 34.48], [0.98, 5.9, 34.06], [-0.44, 2.53, 33.64], [-1.88, 2.19, 32.94], [1.57, 2.88, 32.42], [-2.48, 3.39, 32.05], [2.33, 4.89, 31.98], [-0.74, 5.24, 30.77], [0.09, 2.73, 30.62], [0.05, 0.49, 30.36], [-0.54, 3.96, 29.78], [-1.97, 3.61, 29.05], [0.59, 4.37, 28.63], [-0.75, 0.63, 28.25], [1.82, 4.38, 27.54], [-2.94, 3.91, 27.07], [-2.39, 1.74, 26.64], [1.89, 2.94, 26.75]], "relaxed_positions_A": [[-8.0, 8.02, 7.01], [-5.94, 10.09, 6.96], [-6.02, 10.0, 8.85], [-5.96, 8.1, 8.87], [-7.93, 10.07, 8.87], [-8.0, 8.03, 10.9], [-5.94, 10.09, 10.9], [-6.04, 9.99, 12.87], [-5.95, 8.11, 12.87], [-7.92, 10.08, 12.87], [-8.0, 8.03, 14.85], [-5.94, 10.09, 14.85], [-6.04, 9.99, 16.84], [-5.95, 8.11, 16.84], [-7.92, 10.08, 16.84], [-8.0, 8.03, 18.82], [-5.94, 10.09, 18.82], [-6.02, 10.01, 20.8], [-5.98, 8.14, 20.85], [-7.87, 10.14, 20.83], [-7.94, 8.07, 22.93], [-5.86, 10.2, 22.87], [-5.92, 10.04, 24.8], [-5.96, 8.32, 24.86], [-7.86, 10.41, 24.73], [-4.0, 4.01, 7.01], [-1.94, 6.08, 6.96], [-2.02, 5.99, 8.85], [-1.96, 4.08, 8.87], [-3.93, 6.06, 8.87], [-4.0, 4.02, 10.9], [-1.94, 6.08, 10.9], [-2.03, 5.98, 12.87], [-1.95, 4.09, 12.87], [-3.92, 6.07, 12.87], [-4.0, 4.02, 14.85], [-1.94, 6.08, 14.85], [-2.03, 5.98, 16.84], [-1.95, 4.09, 16.84], [-3.92, 6.07, 16.84], [-4.0, 4.02, 18.82], [-1.94, 6.08, 18.82], [-2.08, 5.93, 20.81], [-1.97, 4.08, 20.72], [-3.96, 6.04, 20.8], [-3.98, 3.94, 22.78], [-2.05, 5.85, 22.75], [-1.88, 5.92, 24.73], [-2.14, 3.98, 24.98], [-4.25, 5.84, 24.83], [-3.99, 8.02, 7.01], [-5.95, 6.08, 6.96], [-6.03, 5.99, 8.85], [-5.97, 4.08, 8.87], [-7.95, 6.06, 8.87], [-3.99, 8.03, 10.9], [-5.95, 6.08, 10.9], [-6.05, 5.98, 12.87], [-5.96, 4.09, 12.87], [-7.93, 6.07, 12.87], [-3.99, 8.03, 14.85], [-5.95, 6.08, 14.85], [-6.05, 5.98, 16.84], [-5.96, 4.09, 16.84], [-7.93, 6.07, 16.84], [-3.99, 8.03, 18.82], [-5.95, 6.08, 18.82], [-6.09, 5.92, 20.81], [-6.0, 4.07, 20.83], [-7.94, 6.06, 20.79], [-4.12, 7.92, 22.84], [-6.09, 6.01, 22.82], [-5.99, 5.58, 24.71], [-2.09, 7.83, 24.42], [-7.94, 6.21, 25.01], [-12.01, 8.02, 7.01], [2.07, 2.06, 6.96], [-10.04, 10.0, 8.85], [-9.97, 8.1, 8.87], [0.07, 2.05, 8.87], [-12.01, 8.03, 10.9], [2.07, 2.06, 10.9], [1.97, 1.97, 12.87], [-9.96, 8.11, 12.87], [0.09, 2.06, 12.87], [0.01, 0.01, 14.85], [2.07, 2.06, 14.85], [1.97, 1.97, 16.84], [-9.96, 8.11, 16.84], [0.09, 2.06, 16.84], [0.01, 0.01, 18.82], [2.07, 2.06, 18.82], [-10.0, 10.02, 20.79], [-9.9, 8.15, 20.81], [0.15, 2.09, 20.8], [-11.85, 8.19, 22.79], [-9.89, 10.14, 22.79], [-9.67, 10.36, 24.7], [-9.9, 8.57, 25.03], [-0.07, 2.03, 24.96], [0.02, 4.01, 7.01], [-1.95, 2.06, 6.96], [-2.03, 1.97, 8.85], [2.06, 4.08, 8.87], [0.08, 6.06, 8.87], [0.02, 4.02, 10.9], [-1.95, 2.06, 10.9], [-2.04, 1.97, 12.87], [2.07, 4.09, 12.87], [0.1, 6.07, 12.87], [0.02, 4.02, 14.85], [-1.95, 2.06, 14.85], [-2.04, 1.97, 16.84], [2.07, 4.09, 16.84], [0.1, 6.07, 16.84], [0.02, 4.02, 18.82], [-1.95, 2.06, 18.82], [-2.05, 1.97, 20.8], [2.11, 4.13, 20.82], [0.1, 6.04, 20.81], [0.05, 4.03, 22.78], [-1.91, 2.18, 22.75], [-1.84, 1.98, 24.74], [2.02, 4.19, 24.44], [-0.14, 6.01, 24.68], [-7.28, 8.97, 46.55], [0.62, 0.9, 46.8], [-6.76, 11.0, 46.19], [-7.44, 7.55, 45.83], [-8.93, 7.42, 45.08], [-6.27, 7.42, 44.64], [-7.76, 11.15, 44.27], [-9.19, 10.73, 43.57], [-9.74, 7.52, 43.01], [-5.85, 9.31, 42.8], [-8.96, 9.52, 42.5], [-8.04, 7.19, 41.44], [-7.24, 11.37, 41.38], [-7.28, 9.2, 41.01], [-7.86, 5.88, 40.49], [-5.27, 9.55, 39.79], [-10.7, 8.86, 39.37], [-8.09, 9.5, 38.95], [-9.53, 9.16, 38.25], [-6.08, 9.86, 37.73], [-6.13, 7.69, 37.36], [-9.35, 7.85, 37.29], [-4.38, 9.58, 36.13], [-7.6, 9.74, 36.07], [-7.65, 7.58, 35.7], [-8.2, 10.95, 35.18], [2.38, 2.58, 34.48], [-7.03, 11.25, 34.06], [-8.46, 7.88, 33.64], [-9.89, 7.53, 32.94], [-6.44, 8.23, 32.42], [-10.5, 8.74, 32.05], [-5.69, 10.24, 31.98], [-8.85, 10.6, 31.02], [-7.89, 8.15, 30.62], [-7.97, 5.87, 30.49], [-8.62, 9.42, 29.93], [-9.95, 8.98, 29.1], [-7.49, 10.35, 29.09], [-5.02, 9.49, 28.63], [-6.49, 9.68, 27.98], [-10.89, 8.89, 27.01], [-6.06, 10.74, 26.8], [-7.33, 8.48, 27.41], [-3.27, 6.29, 46.55], [-7.39, 6.25, 46.8], [-2.75, 8.32, 46.19], [-3.44, 4.87, 45.83], [-4.92, 4.74, 45.08], [-2.27, 4.74, 44.64], [-3.75, 8.47, 44.27], [-5.18, 8.05, 43.57], [-5.74, 4.84, 43.01], [-1.85, 6.63, 42.8], [-4.95, 6.84, 42.5], [-4.04, 4.52, 41.44], [-3.23, 8.69, 41.38], [-3.28, 6.53, 41.01], [-3.85, 3.21, 40.49], [-1.26, 6.88, 39.79], [-6.69, 6.18, 39.37], [-4.09, 6.83, 38.95], [-5.52, 6.48, 38.25], [-2.07, 7.18, 37.73], [-2.13, 5.01, 37.36], [-5.34, 5.18, 37.29], [-0.37, 6.9, 36.13], [-3.59, 7.07, 36.07], [-3.64, 4.9, 35.7], [-4.2, 8.27, 35.18], [-5.63, 7.93, 34.48], [-3.03, 8.57, 34.06], [-4.45, 5.2, 33.64], [-5.89, 4.86, 32.94], [-2.44, 5.56, 32.42], [-6.49, 6.06, 32.05], [-1.68, 7.57, 31.98], [-4.73, 7.88, 30.96], [-3.9, 5.44, 30.63], [-3.97, 3.25, 30.39], [-4.6, 6.69, 29.84], [-6.05, 6.31, 29.18], [-3.42, 7.23, 28.76], [-4.76, 3.45, 28.3], [-2.23, 7.41, 27.64], [-7.65, 6.46, 27.22], [-6.37, 4.76, 26.76], [-2.26, 6.06, 26.71], [0.74, 3.62, 46.55], [-3.39, 3.58, 46.8], [1.25, 5.64, 46.19], [0.57, 2.19, 45.83], [-0.92, 2.07, 45.08], [1.74, 2.07, 44.64], [0.25, 5.8, 44.27], [-1.17, 5.38, 43.57], [-1.73, 2.17, 43.01], [2.16, 3.96, 42.8], [-0.95, 4.16, 42.5], [-0.03, 1.84, 41.44], [0.78, 6.02, 41.38], [0.73, 3.85, 41.01], [0.15, 0.53, 40.49], [2.74, 4.2, 39.79], [-2.68, 3.51, 39.37], [-0.08, 4.15, 38.95], [-1.52, 3.81, 38.25], [1.93, 4.51, 37.73], [1.88, 2.34, 37.36], [-1.34, 2.5, 37.29], [3.63, 4.23, 36.13], [0.41, 4.39, 36.07], [0.37, 2.22, 35.7], [-0.19, 5.6, 35.18], [-1.63, 5.25, 34.48], [0.98, 5.9, 34.06], [-0.44, 2.53, 33.64], [-1.88, 2.18, 32.94], [1.57, 2.88, 32.42], [-2.49, 3.39, 32.05], [2.32, 4.89, 31.98], [-0.75, 5.24, 30.78], [0.09, 2.73, 30.62], [0.05, 0.5, 30.37], [-0.54, 3.96, 29.78], [-1.97, 3.61, 29.05], [0.59, 4.39, 28.64], [-0.75, 0.63, 28.25], [1.81, 4.39, 27.55], [-2.94, 3.9, 27.08], [-2.4, 1.73, 26.64], [1.88, 2.95, 26.75]], "largest_force_eV_per_A": 0.011}, "notes_on_the_results": {"warnings": ["The joined cell has rearranged, moving an atom of O in Y₂Si₂O₇ by 1.5 Å, and another search could end elsewhere.", "The crystals have begun to react or mix, and the values include that. These atoms have lost at least half of their shortest bonds to their own crystal, and are bonded to the other: 2 O of BaTiO₃ (from Ti to Y)."]}, "run_times": ["structure search with the learned potential PET-MAD and D3 (257 atoms): 1,045 s on 16 vCPUs (AMD EPYC).", "r²SCAN+rVV10 potentials and edges of a bulk crystal in our DFT code, 2 runs (5 to 11 atoms): 6 to 17 s each on 16 vCPUs (AMD EPYC, Intel Xeon).", "HSE06 band edges of a bulk crystal in our DFT code, 2 runs (5 to 11 atoms): 8 to 19 s each on 16 vCPUs (AMD EPYC, Intel Xeon).", "r²SCAN+rVV10 relaxation of a slab in our DFT code, 5 runs (125 to 257 atoms): 159 to 2,063 s each on 16 vCPUs (Intel Xeon).", "r²SCAN+rVV10 single point of a slab in our DFT code, 5 runs (125 to 257 atoms): 119 to 392 s each on 16 vCPUs (Intel Xeon)."]}